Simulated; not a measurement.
{"property": "ideal shear strength", "host": "TiO2", "host_structure": "anatase", "load": "shear on (0 0 1) along [0 1 0]", "series": ["Ideal strengths of anatase TiO2", "The ideal strength of anatase crystals in shear on (0 0 1) along [0 1 0]"], "definition": "The crystal's (0 0 1) planes, whose normal is z, are sheared evenly towards [0 1 0], which is x, with its atoms and the other five stresses relaxed. The ideal strength is the first peak of the true stress against the engineering strain, along a path that keeps the cell's periodicity and the symmetry that the load leaves. It is an upper bound for a crystal with no defects, and real ones usually fail far below it.", "method": "r²SCAN, PBEsol and RPBE each relaxed the crystal and followed its own path, in VASP 6.6.1 (a patched build), in a cell of 6 atoms with 256 k-points and Gaussian smearing of 0.07 eV. All values are from plane waves to 600 eV and the PAW datasets Ti_sv_GW and O_GW_new. Stresses were corrected for the basis's Pulay stress. An optimiser of ours relaxed whatever the load's symmetry leaves free, until what was left should change the stress by about 1% or 0.02 GPa, though a point, even the peak, can be some 6% high where the crystal is about to give way. The highest point was then nudged, within that symmetry, and relaxed again more tightly. A fall of under 2% or 0.03 GPa isn't counted as a peak. The peak is the highest calculated point, so its strain can be off by half a step, and its stress can be about 2% low. HSE06 is a single point at r²SCAN's peak, on 64 k-points. Its stress is the slope of its energy along that path, with r²SCAN's change to the finer mesh added, so it only estimates its own peak. The runs had no spin. r²SCAN's path was tested near its highest stress, and further back if it was unstable there. The test took the phonons by finite displacements (Phonopy), at the 6 wavevectors of a supercell of 36 atoms with 18 k-points, and long waves in every direction from the elastic constants under that stress. It misses instabilities at other wavevectors, and any that has healed by that strain. Wavevectors are in the conventional cell's reciprocal vectors. Gaps are those on the k-mesh. There is no spin–orbit coupling, zero-point motion or temperature.", "known_errors": "On the cases calculated so far, the main method missed its check against published measurements, most of them taken from abstracts or at second hand: a crystal's lowest limit in shear differed from the stress at an indenter's first pop-in by 38% (1.9 GPa) at the median of 22 crystals, and was the higher in 12, and the order was right in 83% of the pairs whose measurements differ by over 30%. In a sample of cases, a finer k-mesh with less smearing moved most peaks by under 1%, but several metals' by up to 7%. Where a curve pauses, the mesh can also decide whether that pause counts as the first peak, and so change the value severalfold. Single points in a second code, our DFT code, on the same structures gave most peak stresses within 2%, and all over 1 GPa within 6%. Where PBEsol's peak was estimated in the same way as HSE06's, as a test, it missed that functional's own by 1% at the median, but by over 10% in a few cases.", "peak_stress_GPa": {"r2SCAN": 6.62, "PBEsol": 6.68, "RPBE": 5.02, "HSE06": 7.53}, "agreement": "The methods span 2.51 GPa, or 39% of their mean size.", "strain_at_the_peak_percent": {"r2SCAN": 24.5, "PBEsol": 25.5, "RPBE": 19.2}, "how_the_path_ends": {"r2SCAN, PBEsol and RPBE": "The stress passes through a smooth peak."}, "earlier_instability": "In r²SCAN the path becomes unstable at about 19.6% strain and 6.04 GPa, which is 91% of its highest stress, by a long elastic wave that runs along about (0, -1, 0) in x, y and z and moves the atoms along (0.3, 0, 1). Beyond that the crystal would leave this path. It may fail there, or turn into a less symmetric form that carries more, which wasn't followed.", "peak_stress_over_modulus_under_this_load_r2SCAN": 0.13, "unstrained_crystal": {"space_group": "I4_1/amd (141)", "conventional_cell_to_which_the_indices_refer": {"r2SCAN": {"a_ang": 3.777, "c_ang": 9.583}, "PBEsol": {"a_ang": 3.77, "c_ang": 9.553}, "RPBE": {"a_ang": 3.823, "c_ang": 9.799}}, "modulus_under_this_load_from_the_elastic_constants_r2SCAN_GPa": 51, "the_same_from_a_parabola_through_the_path's_first_three_points_r2SCAN_GPa": 51, "structure_r2SCAN": {"cell_ang": [[1.889, 1.889, 4.791], [-1.889, -1.889, 4.791], [1.889, -1.889, -4.791]], "atoms_ang": ["Ti 0.000 0.000 0.000", "Ti 1.889 0.000 2.396", "O 0.000 0.000 1.986", "O 1.889 0.000 4.381", "O 1.889 0.000 0.410", "O 0.000 0.000 7.597"]}}, "path_r2SCAN": {"columns": ["strain_percent", "stress_GPa", "energy_meV_per_atom", "volume_change_percent", "strain_along_z_percent", "the_Ti–O_bond_that_stretches_most_ang", "gap_eV"], "rows": ["0.0 | 0.0 | 0.0 | 0.0 | 0.0 | 1.986 | 2.56", "1.4 | 0.71 | 0.4 | 0.0 | 0.0 | 1.987 | 2.56", "3.5 | 1.78 | 2.2 | -0.1 | 0.1 | 1.99 | 2.57", "7.0 | 3.42 | 8.7 | -0.1 | 0.4 | 2.007 | 2.61", "10.5 | 4.72 | 18.8 | -0.3 | 1.2 | 2.037 | 2.71", "14.0 | 5.4 | 31.3 | -0.5 | 2.6 | 2.078 | 2.93", "17.5 | 5.73 | 44.8 | -1.0 | 4.2 | 2.13 | 3.04", "21.0 | 6.25 | 59.1 | -1.5 | 5.7 | 2.19 | 3.11", "24.5 | 6.62 | 74.3 | -1.9 | 7.0 | 2.265 | 3.11", "26.2 | 6.5 | 82.0 | -2.0 | 7.8 | 2.316 | 3.13", "28.0 | 5.93 | 89.0 | -1.9 | 8.8 | 2.388 | 3.14"]}, "tests_of_stability_r2SCAN": {"columns": ["strain_percent", "lowest_phonon", "stiffness_of_the_softest_long_wave_GPa"], "rows": ["14.0 | 3.10 THz at q = (0.333, 0.5, 0.5) | 16.2", "17.5 | 3.16 THz at q = (0.333, 0.5, 0.5) | 16.0", "21.0 | 2.92 THz at Γ | -11.0", "24.5 | 1.95 THz at Γ | -108.3"]}, "path_PBEsol_strain_percent_and_stress_GPa": "0.0 0.0; 1.4 0.65; 3.5 1.63; 7.0 3.09; 10.5 4.23; 14.0 4.84; 17.5 5.33; 21.0 6.03; 24.5 6.62; 25.5 6.68; 28.0 6.44", "path_RPBE_strain_percent_and_stress_GPa": "0.0 0.0; 1.4 0.68; 3.5 1.67; 7.0 3.12; 10.5 4.08; 14.0 4.6; 17.5 4.93; 19.2 5.02; 21.0 4.98", "at_the_highest_stress_r2SCAN": {"space_group": "C2/m (12)", "stresses_xx_yy_zz_yz_xz_xy_GPa_tension_positive": [-0.01, 0.0, -0.01, 0.0, 6.62, 0.0], "bonds_in_the_cell_with_their_lengths_unstrained_and_here_ang": ["2 Ti–O: 1.99 to 2.26", "2 Ti–O: 1.93 to 2.01", "2 Ti–O: 1.99 to 1.95", "2 Ti–O: 1.93 to 1.89", "4 Ti–O: 1.93 to 1.88"], "structure": {"cell_ang": [[3.035, 1.757, 5.127], [-0.687, -1.757, 5.127], [0.687, -1.757, -5.127]], "atoms_ang": ["Ti 0.224 0.000 0.019", "Ti 2.224 0.000 2.545", "O 0.304 0.000 1.963", "O 3.380 0.000 4.492", "O 2.144 0.000 0.600", "O 1.416 0.000 8.324"]}}, "gaps_there_on_HSE06's_mesh_eV": {"HSE06": 4.25, "r2SCAN": 3.11}, "run_times": ["r²SCAN relaxation of the crystal, in VASP (6 atoms): 367 s on 16 vCPUs (AMD EPYC).", "r²SCAN relaxations along the path, in VASP, 3 runs (6 atoms): 941 to 2,593 s each on 16 vCPUs (AMD EPYC).", "HSE06 single point at the peak, in VASP (6 atoms): 1,664 s on 32 vCPUs (AMD EPYC).", "r²SCAN single point at the peak, in VASP (6 atoms): 42 s on 16 vCPUs (AMD EPYC).", "r²SCAN phonons and stiffness of the unstrained crystal, in VASP (24 atoms): 643 s on 32 vCPUs (AMD EPYC).", "r²SCAN phonons and stiffness of the strained crystal, in VASP, 4 runs (36 atoms): 1,698 to 2,631 s each on 32 vCPUs (AMD EPYC, Intel Xeon).", "PBEsol relaxation of the crystal, in VASP (6 atoms): 35 s on 16 vCPUs (Intel Xeon).", "PBEsol relaxations along the path, in VASP (6 atoms): 1,001 s on 16 vCPUs (AMD EPYC).", "RPBE relaxation of the crystal, in VASP (6 atoms): 101 s on 16 vCPUs (AMD EPYC).", "RPBE relaxations along the path, in VASP (6 atoms): 1,137 s on 16 vCPUs (AMD EPYC)."]}